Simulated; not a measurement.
{"series": "The size of Y on a site of Ge in crystals with a gap, at the charge -1", "what_changes": "the host", "about": "These values are gathered from the members' own records, and the series may have further members that aren't given here. A pair of members is compared in the methods that have both. The methods disagree on it if two put it in opposite orders, each by more than any stated margin, and it's otherwise too close to tell if one is within that margin. Signs are counted likewise. A percentage is null where the mean size is within the margin. Agreement between methods doesn't show that they're right.", "quantities": [{"quantity": "the relaxation volume with the Fermi level tied to the valence band's edge, in Å³", "methods_and_checks": ["Plane-wave PAW DFT, from supercells' stresses, with each method on its own lattice. Against measurements, and as a share of their mean size, HSE06 missed the volumes of 12 dopants in Si, Ge, GaAs and diamond by 20% on average, the pressure shifts of 16 levels in Si, Ge, GaAs and InP by 19%, and the traceless dipoles of 6 defects in Si and diamond by 26%, with every clear sign right. Most of those levels' shifts are largely the band's own. No other host was checked, and so no oxide or nitride."], "members": [{"member": "germanium", "note": "This volume may depend on the supercell."}, {"member": "quartz-type GeO2", "HSE06": 26.7, "DD-r²SCAN": 23.2, "r²SCAN": 20.6}, {"member": "rutile GeO2", "HSE06": 16.5, "DD-r²SCAN": 16.4, "r²SCAN": 16.7, "HSEsol": 16.0}]}]}